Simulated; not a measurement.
{"series": "Core-level shifts of Al in quartz-type GeO₂", "what_changes": "its site, its partner and the charge", "about": "These values are gathered from the members' own records, and the series may have further members that aren't given here. A pair of members is compared in the methods that have both. The methods disagree on it if two put it in opposite orders, each by more than any stated margin, and it's otherwise too close to tell if one is within that margin. Signs are counted likewise. A percentage is null where the mean size is within the margin. Agreement between methods doesn't show that they're right.", "quantities": [{"quantity": "its Al 2p shift, against the line of Al_Ge(-1) in the same crystal, in eV", "methods_and_checks": ["Each is a ΔSCF shift in VASP, with a whole core hole, on r²SCAN's structure in a cell of 126 sites, and is positive for a higher binding energy. A small v is a vacancy. This method missed its lab check: r²SCAN's shifts of hosts' atoms were a mean 56% off those measured for the same bonds at surfaces, at interfaces and in films, mostly too large at charged defects and too small at neutral ones, and its shifts of guests were 89% off. That of Si–H in silicon had the wrong sign, and no metal's line was checked. In our tests on a few gas molecules, the frozen core of this PAW file for Al put two Al 2p shifts a mean 0.15 eV (12%) off all-electron ΔSCF's in PySCF."], "members": [{"member": "Al_Ge–F_O(0)", "note": "The Al has 3 O at 1.70 to 1.72 Å and 1 F at 1.87 Å.", "r²SCAN": 1.65, "HSE06": 1.7, "PBEsol": 1.6}, {"member": "Al_Ge–H_i(0)", "note": "The Al has 4 O at 1.71 to 1.89 Å.", "r²SCAN": 1.36, "HSE06": 1.4, "PBEsol": 1.32}, {"member": "Al_Ge–P_Ge(0)", "note": "The Al has 4 O at 1.72 to 1.81 Å.", "r²SCAN": 1.08, "HSE06": 1.1, "PBEsol": 1.06}, {"member": "Al_Ge–Si_Ge(-1)", "note": "The Al has 4 O at 1.74 to 1.75 Å.", "r²SCAN": 0.03, "HSE06": 0.04, "PBEsol": 0.04}, {"member": "Al_Ge–Y_Ge(0)", "note": "The Al has 4 O at 1.70 to 1.87 Å.", "r²SCAN": 1.6, "HSE06": 1.66, "PBEsol": 1.53}, {"member": "Al_Ge–v_O(+1)", "note": "The Al has 4 O at 1.70 to 1.97 Å.", "r²SCAN": 1.81, "HSE06": 1.85, "PBEsol": 1.76}], "agreement": {"margin": 0.1, "all methods": {"on_each_member's_sign": {"agree": 5, "disagree": 0, "too_close_to_tell": 1}, "on_each_pair's_order": {"agree": 14, "disagree": 0, "too_close_to_tell": 1}}, "HSE06 against r²SCAN": {"on_each_member's_sign": {"agree": 5, "disagree": 0, "too_close_to_tell": 1}, "on_each_pair's_order": {"agree": 14, "disagree": 0, "too_close_to_tell": 1}, "mean_difference": 0.0367, "mean_absolute_difference_as_percent_of_the_mean_size": 2.9, "mean_absolute_difference_in_changes_between_members_as_percent_of_their_mean_size": 3.1}, "PBEsol against r²SCAN": {"on_each_member's_sign": {"agree": 5, "disagree": 0, "too_close_to_tell": 1}, "on_each_pair's_order": {"agree": 14, "disagree": 0, "too_close_to_tell": 1}, "mean_difference": -0.0367, "mean_absolute_difference_as_percent_of_the_mean_size": 3.2, "mean_absolute_difference_in_changes_between_members_as_percent_of_their_mean_size": 4.6}}}]}